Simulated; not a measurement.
{"material": "P-3m1 Mg₃Sb₂(0001) on Fm-3m ScN(100)", "family": "junctions of semiconductors and insulators", "design": {"substrate": "ScN", "film": "Mg3Sb2", "fit": 1}, "method": "One abrupt interface between two stoichiometric slabs in vacuum, at 0 K, with the film strained to the substrate. Indices are on the axes of each space group's standard setting. Each crystal was relaxed beforehand in r²SCAN+rVV10 in VASP. The learned potential PET-MAD ranked its faces and endings, and with D3 chose the arrangement, and but for magnetic metals and some other magnets set the film's thinning and inner displacements and each slab's far face, which DFT holds as they are. r²SCAN+rVV10 in our DFT code (PAW, 480 eV, dipole correction) relaxed up to 6 Å on each side of the interface, and the same atoms of each slab alone, for up to three pairs of endings. The values are those of the pair with the highest work of separation less the cost of its two cuts, which is the potential's less what the bare slabs gain in DFT. Band edges are those of the unstrained bulk crystals in HSE06, plus any spin–orbit shift from r²SCAN in VASP, lined up by the atoms' potentials in each slab's middle, and followed to the interface along any field there.", "check_against_measurements": {"summary": "The valence offsets were compared with published measurements on 103 pairs, whatever face was measured, and the conduction offsets on 40, many of them derived from measured gaps. They were 0.91 and 0.93 eV off (root mean square). Half of the valence offsets were within 0.38 eV, but 19 missed by over 1 eV, and the worst by 3.9 eV. Sorted afterwards, those with a face that is said to be made neutral by a partly filled plane, or with a warning of a field, did no better than predicting no change, and those with a gap of over 6 eV were about 1.2 eV off. The work and the dipole are unchecked. About a fifth of the library was added after this comparison: most of its magnets, ordered alloys and semimetals, every crystal of over 24 atoms, and those with Pr, Nd or a noble gas.", "properties": {"valence offset": {"bar": "missed, with a mean error in a change of 0.92 eV, against a bar of 0.35 and 1.76 for predicting no change", "least_change_taken_as_resolved": "0.95 eV"}, "conduction offset": {"bar": "missed, with a mean error in a change of 0.70 eV, against a bar of 0.35 and 1.42 for predicting no change", "least_change_taken_as_resolved": "0.95 eV"}}}, "known_limit": "Our DFT code often warns that a k-mesh, which is shifted off Γ, lacks the crystal's symmetry. For 107 bulk crystals with that warning, the HSE06 gaps were within 0.1 eV of VASP's. Its effect on the slabs is untested.", "warnings": ["Nothing tests how far the two crystals would react in time, or whether this interface could be grown. Other faces, endings or oxygen contents can give very different values."], "caution": "Some of these results are doubtful; see the notes after them.", "substrate": {"formula": "ScN", "space_group": "Fm-3m", "lattice_lengths_A": [4.503, 4.503, 4.503], "face": "(100)", "cells_in_the_ending": 1, "outer_planes_before_relaxing": "ScN, ScN at 2.3 Å", "on_the_relaxed_bare_face": "each element's outermost atom lies at a depth of 0.0 Å for N and 0.0 Å for Sc", "hse06_gap_eV": 0.92, "r2scan_rvv10_gap_without_spin_orbit_coupling_eV": 0.32, "spin_orbit_coupling_included": false, "bare_ionisation_energy_eV": 4.22, "bare_electron_affinity_eV": 3.3}, "film": {"formula": "Mg3Sb2", "space_group": "P-3m1", "lattice_lengths_A": [4.559, 4.559, 7.203], "face": "(0001)", "cells_in_the_ending": 1, "outer_planes_before_relaxing": "Mg, Sb at 1.0 Å, Mg at 2.6 Å", "on_the_relaxed_bare_face": "each element's outermost atom lies at a depth of 0.0 Å for Mg and 0.8 Å for Sb", "note": "The lattice lengths are the unstrained crystal's, and the bare levels the strained film's.", "hse06_gap_eV": 0.52, "r2scan_rvv10_gap_without_spin_orbit_coupling_eV": 0.54, "spin_orbit_coupling_included": true, "bare_ionisation_energy_eV": 3.09, "bare_electron_affinity_eV": 2.57}, "fit": "3 cells of Mg₃Sb₂(0001) on 5 of ScN(100), with [11-20] along [001], in 50.7 Å² and 160 atoms; the film is strained by −1.2% and −5.0% in the plane and +1.9% along its normal", "values": {"valence_offset_eV": 1.12, "conduction_offset_eV": 0.72, "work_of_separation_J_per_m2": 0.95, "shortest_distance_across_A": 2.12, "interface_dipole_eV": -0.01, "alignment": "a broken gap (type III), with the lower conduction edge in ScN and the higher valence edge in Mg₃Sb₂"}, "standard_errors": {"valence_offset_eV": 0.2, "conduction_offset_eV": 0.2, "interface_dipole_eV": 0.2}, "definitions": {"valence_offset_eV": "The film's valence edge less the substrate's.", "conduction_offset_eV": "The film's conduction edge less the substrate's.", "work_of_separation_J_per_m2": "The energy to part the interface into two relaxed slabs, with the film still strained.", "shortest_distance_across_A": "The shortest distance between an atom of the substrate and one of the film.", "interface_dipole_eV": "How far joining raises the film's levels against the substrate's, from where a common vacuum level puts them.", "standard_errors": "Rough allowances for tied endings, a field in a slab, charge in r²SCAN's bands or a semimetal's gap on the k-mesh. They aren't statistical, and leave out the method's own error."}, "search": ["the learned potential PET-MAD, with D3's dispersion, relaxed 32 placings, and has a work of separation of 1.23 J/m² for this one", "ScN ends, before relaxing and in one cell of its face, in ScN, ScN at 2.3 Å", "Mg₃Sb₂ ends, before relaxing and in one cell of its face, in Mg, Sb at 1.0 Å, Mg at 2.6 Å"], "other_endings": [], "bonding": "shortest distance across 2.12 Å (Mg–N, the film's atom first); contacts within 1.17 times their covalent radii and 0.7 Å of both atoms' shortest: Mg–N 3.9 per nm² at 2.12–2.13 Å, Sb–Sc 5.9 per nm² at 3.31–3.61 Å, Mg–Sc 2.0 per nm² at 3.55 Å", "structure": {"cell_A": [[3.184, 3.184, 0.0], [-9.553, 6.369, 0.0], [0.0, 0.0, 64.0]], "symbols": "Sc N Sc N Sc N Sc N Sc N Sc N Sc N Sc N Sc N Sc N Sc N Sc N Sc N Sc N Sc N Sc N Sc N Sc N Sc N Sc N Sc N Sc N Sc N Sc N Sc N Sc N Sc N Sc N Sc N Sc N Sc N Sc N Sc N Sc N Sc N Sc N Sc N Sc N Sc N Sc N Sc N Sc N Sc N Sc N Sc N Sc N Sc N Sc N Sc N Sc N Mg Sb Mg Sb Mg Mg Sb Mg Sb Mg Mg Sb Mg Sb Mg Mg Sb Mg Sb Mg Mg Sb Mg Sb Mg Mg Sb Mg Sb Mg Mg Sb Mg Sb Mg Mg Sb Mg Sb Mg Mg Sb Mg Sb Mg Mg Sb Mg Sb Mg Mg Sb Mg Sb Mg Mg Sb Mg Sb Mg", "substrate_atoms": 100, "positions_from_the_learned_potential_A": [[-4.78, 7.96, 7.15], [-6.37, 6.37, 7.12], [-6.37, 6.37, 9.32], [-4.78, 7.96, 9.3], [-4.78, 7.96, 11.54], [-6.37, 6.37, 11.54], [-6.37, 6.37, 13.79], [-4.78, 7.96, 13.79], [-4.78, 7.96, 16.04], [-6.37, 6.37, 16.04], [-6.37, 6.37, 18.29], [-4.78, 7.96, 18.29], [-4.78, 7.96, 20.54], [-6.37, 6.37, 20.54], [-6.37, 6.37, 22.77], [-4.78, 7.97, 22.8], [-4.77, 7.95, 25.03], [-6.38, 6.38, 25.07], [-6.3, 6.3, 27.24], [-4.74, 7.92, 27.37], [-1.59, 4.78, 7.15], [-3.18, 3.18, 7.12], [-3.18, 3.18, 9.32], [-1.59, 4.78, 9.3], [-1.59, 4.78, 11.54], [-3.18, 3.18, 11.54], [-3.18, 3.18, 13.79], [-1.59, 4.78, 13.79], [-1.59, 4.78, 16.04], [-3.18, 3.18, 16.04], [-3.18, 3.18, 18.29], [-1.59, 4.78, 18.29], [-1.59, 4.78, 20.54], [-3.18, 3.18, 20.54], [-3.19, 3.19, 22.74], [-1.59, 4.78, 22.74], [-1.6, 4.78, 24.93], [-3.19, 3.19, 24.95], [-3.19, 3.18, 27.11], [-1.57, 4.76, 27.07], [-4.78, 4.78, 7.15], [-3.18, 6.37, 7.12], [-3.18, 6.37, 9.32], [-4.78, 4.78, 9.3], [-4.78, 4.78, 11.54], [-3.18, 6.37, 11.54], [-3.18, 6.37, 13.79], [-4.78, 4.78, 13.79], [-4.78, 4.78, 16.04], [-3.18, 6.37, 16.04], [-3.18, 6.37, 18.29], [-4.78, 4.78, 18.29], [-4.78, 4.78, 20.54], [-3.18, 6.37, 20.54], [-3.19, 6.38, 22.75], [-4.79, 4.79, 22.75], [-4.78, 4.78, 24.98], [-3.19, 6.38, 24.99], [-3.09, 6.28, 27.18], [-4.76, 4.76, 27.13], [-7.96, 7.96, 7.15], [-6.37, 9.55, 7.12], [-9.55, 6.37, 9.32], [1.59, 1.59, 9.3], [1.59, 1.59, 11.54], [0.0, 0.0, 11.54], [0.0, 0.0, 13.79], [1.59, 1.59, 13.79], [1.59, 1.59, 16.04], [0.0, 0.0, 16.04], [0.0, 0.0, 18.29], [-7.96, 7.96, 18.29], [1.59, 1.59, 20.54], [-9.55, 6.37, 20.54], [-6.36, 9.55, 22.76], [-7.95, 7.95, 22.79], [-7.96, 7.96, 25.01], [-6.36, 9.54, 25.07], [-0.08, 0.08, 27.22], [1.55, 1.64, 27.35], [-1.59, 1.59, 7.15], [0.0, 3.18, 7.12], [0.0, 3.18, 9.32], [-1.59, 1.59, 9.3], [-1.59, 1.59, 11.54], [-0.0, 3.18, 11.54], [0.0, 3.18, 13.79], [-1.59, 1.59, 13.79], [-1.59, 1.59, 16.04], [0.0, 3.18, 16.04], [0.0, 3.18, 18.29], [-1.59, 1.59, 18.29], [-1.59, 1.59, 20.54], [0.0, 3.18, 20.54], [0.01, 3.18, 22.75], [-1.58, 1.58, 22.75], [-1.6, 1.6, 24.96], [0.01, 3.17, 24.98], [-0.07, 3.25, 27.12], [-1.62, 1.63, 27.1], [-2.16, 5.32, 56.88], [-2.9, 2.88, 56.02], [-4.62, 4.61, 54.28], [-2.14, 5.3, 52.66], [-2.87, 2.86, 51.6], [-2.13, 5.29, 49.72], [-2.86, 2.85, 48.65], [-4.62, 4.61, 46.99], [-2.14, 5.3, 45.32], [-2.87, 2.86, 44.26], [-2.13, 5.29, 42.37], [-2.86, 2.85, 41.31], [-4.62, 4.61, 39.64], [-2.14, 5.3, 37.98], [-2.87, 2.86, 36.92], [-2.13, 5.29, 35.03], [-2.86, 2.84, 33.84], [-4.73, 4.72, 32.29], [-2.49, 5.67, 30.36], [-2.96, 2.95, 30.58], [-1.1, 1.08, 56.88], [1.35, 1.82, 56.02], [-0.38, 3.55, 54.28], [-1.08, 1.06, 52.66], [1.37, 1.8, 51.6], [-1.06, 1.05, 49.72], [1.38, 1.78, 48.65], [-0.38, 3.54, 46.99], [-1.08, 1.06, 45.32], [1.37, 1.8, 44.26], [-1.06, 1.05, 42.37], [1.38, 1.78, 41.31], [-0.38, 3.54, 39.64], [-1.08, 1.06, 37.98], [1.37, 1.8, 36.92], [-1.06, 1.05, 35.03], [1.4, 1.77, 34.05], [-0.18, 3.36, 32.32], [-1.01, 1.01, 30.56], [1.47, 1.72, 29.44], [-6.41, 6.38, 56.88], [-3.96, 7.12, 56.02], [-5.69, 8.86, 54.28], [-6.38, 6.37, 52.66], [-3.93, 7.1, 51.6], [-6.37, 6.35, 49.72], [-3.92, 7.09, 48.65], [-5.69, 8.85, 46.99], [-6.38, 6.37, 45.32], [-3.93, 7.1, 44.26], [-6.37, 6.35, 42.37], [-3.92, 7.09, 41.31], [-5.69, 8.85, 39.64], [-6.38, 6.37, 37.98], [-3.93, 7.1, 36.92], [-6.37, 6.35, 35.03], [-3.93, 7.1, 34.02], [-5.75, 8.93, 32.36], [-6.45, 6.45, 30.86], [-4.45, 7.64, 29.43]], "relaxed_positions_A": [[-4.78, 7.96, 7.15], [-6.37, 6.37, 7.12], [-6.37, 6.37, 9.32], [-4.78, 7.96, 9.3], [-4.78, 7.96, 11.54], [-6.37, 6.37, 11.54], [-6.37, 6.37, 13.79], [-4.78, 7.96, 13.79], [-4.78, 7.96, 16.04], [-6.37, 6.37, 16.04], [-6.37, 6.37, 18.29], [-4.78, 7.96, 18.29], [-4.78, 7.96, 20.54], [-6.37, 6.37, 20.54], [-6.37, 6.37, 22.79], [-4.78, 7.96, 22.82], [-4.77, 7.95, 25.07], [-6.38, 6.38, 25.11], [-6.3, 6.3, 27.31], [-4.73, 7.91, 27.42], [-1.59, 4.78, 7.15], [-3.18, 3.18, 7.12], [-3.18, 3.18, 9.32], [-1.59, 4.78, 9.3], [-1.59, 4.78, 11.54], [-3.18, 3.18, 11.54], [-3.18, 3.18, 13.79], [-1.59, 4.78, 13.79], [-1.59, 4.78, 16.04], [-3.18, 3.18, 16.04], [-3.18, 3.18, 18.29], [-1.59, 4.78, 18.29], [-1.59, 4.78, 20.54], [-3.18, 3.18, 20.54], [-3.19, 3.19, 22.76], [-1.59, 4.77, 22.76], [-1.6, 4.78, 24.96], [-3.19, 3.19, 24.98], [-3.18, 3.18, 27.17], [-1.57, 4.75, 27.1], [-4.78, 4.78, 7.15], [-3.18, 6.37, 7.12], [-3.18, 6.37, 9.32], [-4.78, 4.78, 9.3], [-4.78, 4.78, 11.54], [-3.18, 6.37, 11.54], [-3.18, 6.37, 13.79], [-4.78, 4.78, 13.79], [-4.78, 4.78, 16.04], [-3.18, 6.37, 16.04], [-3.18, 6.37, 18.29], [-4.78, 4.78, 18.29], [-4.78, 4.78, 20.54], [-3.18, 6.37, 20.54], [-3.19, 6.38, 22.78], [-4.79, 4.79, 22.77], [-4.77, 4.77, 25.02], [-3.19, 6.37, 25.02], [-3.09, 6.27, 27.24], [-4.76, 4.76, 27.16], [-7.96, 7.96, 7.15], [-6.37, 9.55, 7.12], [-9.55, 6.37, 9.32], [1.59, 1.59, 9.3], [1.59, 1.59, 11.54], [0.0, 0.0, 11.54], [0.0, 0.0, 13.79], [1.59, 1.59, 13.79], [1.59, 1.59, 16.04], [0.0, 0.0, 16.04], [0.0, 0.0, 18.29], [-7.96, 7.96, 18.29], [1.59, 1.59, 20.54], [-9.55, 6.37, 20.54], [-6.36, 9.55, 22.79], [-7.95, 7.95, 22.82], [-7.95, 7.95, 25.05], [-6.35, 9.54, 25.1], [-0.08, 0.08, 27.26], [1.55, 1.63, 27.39], [-1.59, 1.59, 7.15], [0.0, 3.18, 7.12], [0.0, 3.18, 9.32], [-1.59, 1.59, 9.3], [-1.59, 1.59, 11.54], [0.0, 3.18, 11.54], [0.0, 3.18, 13.79], [-1.59, 1.59, 13.79], [-1.59, 1.59, 16.04], [0.0, 3.18, 16.04], [0.0, 3.18, 18.29], [-1.59, 1.59, 18.29], [-1.59, 1.59, 20.54], [0.0, 3.18, 20.54], [0.01, 3.18, 22.77], [-1.58, 1.58, 22.76], [-1.6, 1.59, 24.99], [0.01, 3.17, 25.0], [-0.07, 3.25, 27.16], [-1.62, 1.62, 27.12], [-2.15, 5.34, 56.98], [-2.89, 2.89, 56.12], [-4.61, 4.63, 54.38], [-2.13, 5.32, 52.76], [-2.86, 2.87, 51.7], [-2.11, 5.31, 49.82], [-2.85, 2.86, 48.75], [-4.61, 4.62, 47.09], [-2.12, 5.32, 45.42], [-2.86, 2.87, 44.36], [-2.11, 5.31, 42.48], [-2.85, 2.86, 41.41], [-4.61, 4.62, 39.75], [-2.12, 5.32, 38.08], [-2.86, 2.87, 37.02], [-2.11, 5.31, 35.13], [-2.85, 2.86, 33.94], [-4.76, 4.78, 32.37], [-2.49, 5.68, 30.44], [-2.99, 2.99, 30.7], [-1.09, 1.09, 56.98], [1.36, 1.83, 56.12], [-0.37, 3.56, 54.38], [-1.06, 1.07, 52.76], [1.38, 1.81, 51.7], [-1.05, 1.06, 49.82], [1.4, 1.8, 48.75], [-0.37, 3.56, 47.09], [-1.06, 1.07, 45.42], [1.38, 1.81, 44.36], [-1.05, 1.06, 42.48], [1.4, 1.8, 41.41], [-0.37, 3.56, 39.75], [-1.06, 1.07, 38.08], [1.38, 1.81, 37.02], [-1.05, 1.06, 35.13], [1.41, 1.78, 34.15], [-0.18, 3.36, 32.4], [-1.06, 1.05, 30.6], [1.43, 1.75, 29.5], [-6.39, 6.4, 56.98], [-3.95, 7.14, 56.12], [-5.67, 8.87, 54.38], [-6.37, 6.38, 52.76], [-3.92, 7.12, 51.7], [-6.36, 6.37, 49.82], [-3.91, 7.11, 48.75], [-5.67, 8.87, 47.09], [-6.37, 6.38, 45.42], [-3.92, 7.12, 44.36], [-6.36, 6.37, 42.48], [-3.91, 7.11, 41.41], [-5.67, 8.87, 39.75], [-6.37, 6.38, 38.08], [-3.92, 7.12, 37.02], [-6.36, 6.37, 35.13], [-3.92, 7.11, 34.12], [-5.77, 8.96, 32.41], [-6.49, 6.49, 30.9], [-4.43, 7.61, 29.52]], "largest_force_eV_per_A": 0.024}, "notes_on_the_results": {"warnings": ["In r²SCAN's narrower gaps the two crystals' bands overlap, so charge that passes between them may make the offsets too small."]}, "run_times": ["structure search with the learned potential PET-MAD and D3 (160 atoms): 120 s on 16 vCPUs (Intel Xeon).", "r²SCAN+rVV10 potentials and edges of a bulk crystal in our DFT code, 2 runs (2 to 5 atoms): 3 to 9 s each on 16 vCPUs (AMD EPYC).", "HSE06 band edges of a bulk crystal in our DFT code, 2 runs (2 to 5 atoms): 4 to 8 s each on 16 vCPUs (AMD EPYC).", "r²SCAN+rVV10 relaxation of a slab in our DFT code, 3 runs (60 to 160 atoms): 67 to 596 s each on 16 vCPUs (AMD EPYC, Intel Xeon).", "r²SCAN+rVV10 single point of a slab in our DFT code, 3 runs (60 to 160 atoms): 62 to 322 s each on 16 vCPUs (AMD EPYC, Intel Xeon)."]}